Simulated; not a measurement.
{"formula": "Fr3NaCd2F9", "space_group": "P-3m1", "property": "magnetic ground state among collinear orders", "method": {"name": "r²SCAN", "program": "dft", "known_error": "On oxides and halides that come out as metals without a U in our tests, it told rightly whether a magnet has a net moment or is an antiferromagnet in 25 of 44, and gave moments to 32 of 38 that have no magnetic order."}, "notes": ["The moments are spins alone, and a site's is that within a sphere whose radius is about 0.4 of its atom's shortest bond.", "A label such as F1 counts that element's sites, in the structure's order.", "The values with spin–orbit coupling rest on a further run, with no atom moved and the spins started along c. All the others leave it out.", "Nearly all the compounds of Fr from which the hull is built are copies of like elements' compounds, so a missing competing phase is likelier than usual.", "Without a U, r²SCAN can turn an insulating oxide or halide with moments into a metal.", "r²SCAN can give a metal moments that are too large, or that the real one lacks, and can choose the wrong order."], "caution": "Some of these results are doubtful; see the notes after them.", "structure": {"cell": {"a": 6.372, "c": 7.83}, "sites": [["Fr", "1a", 0, 0, 0], ["Fr", "2d", "1/3", "2/3", 0.3445], ["Na", "1b", 0, 0, 0.5], ["Cd", "2d", "1/3", "2/3", 0.8366], ["F", "3e", 0.5, 0, 0], ["F", "6i", 0.1719, 0.8281, 0.6796]], "relaxed_in": "r²SCAN", "starting_structure": "a guess, made by putting other elements into another crystal's structure, with its cell estimated from like compounds, by learned potentials and a fit to DFT's volumes"}, "values": {"magnetic_order": "ferromagnetic", "kind_of_order_is_decided_in_this_method": false, "net_moment_μB_per_formula_unit": 1.0, "magnetisation_T": 0.042, "site_moments_μB": {"Cd": 0.1, "F1": 0.1, "F2": 0.09}, "spin_polarisation_at_fermi_level_percent": -100, "whole_band_gap_of_the_insulating_spin_eV": 5.48, "with_spin_orbit": {"net_spin_moment_μB_per_formula_unit": 0.95}, "without_it_on_the_same_k_points": {"net_spin_moment_μB_per_formula_unit": 1.0}, "list_of_orders": [{"order": "parallel spins", "energy_meV_per_magnetic_atom": 0}, {"order": "no moments", "energy_meV_per_magnetic_atom": 40}]}, "ground_state": {"method": "r²SCAN", "program": "dft", "energy_above_hull_meV_per_atom": 5}, "notes_on_the_results": {"notes": ["By their coarse meshes of k-points, the list's energies can be several meV off.", "The polarisation is averaged over about 0.1 eV, and is negative since it favours the minority spin.", "The magnetic order is undecided, since a rougher run with opposed spins, which are slight within the atomic spheres, ended near or below parallel spins and wasn't followed up. The values are for the lowest of the other states. The pairs that F bridges at over 140° are Cd–F–Cd at 4.48 Å (180°).", "No state is clearly lower than this one, of those found from seven collinear starts. The list's distances and energies, per Cd, are from rougher runs with fewer k-points, on the structure relaxed from parallel spins. With the full k-points, and relaxed only where that promised a gain, the best other state lies 42 meV per Cd higher. One rougher run, whose opposed spins are slight within the atomic spheres, ended 1.8 meV per Cd above parallel spins, and isn't counted among the other states. So parallel spins may lead by less or not at all.", "The ground state's Fermi level lies about 0.1 eV below a gap of about 5.0 eV, with 1 hole between them for every 15 atoms. It is a half-metal, with its gap in the majority spin.", "Spin–orbit coupling takes the ground state's density of states at the Fermi level from 0.24 to 0.41 per eV per atom."]}}